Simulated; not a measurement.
{"subject": "Segregation of Cu to the Σ3 (112)[1-10] symmetric tilt boundary of Al (fcc)", "series": ["Guests at the Σ3 (112)[1-10] symmetric tilt boundary of Al (fcc), in which the guest changes", "Cu at the grain boundaries of Al (fcc), in which the boundary changes", "Cu at the Σ3 (112)[1-10] symmetric tilt boundary of fcc metals, in which the host changes"], "method": "Plane-wave PAW r²SCAN, at a cutoff of 450 eV, with no spin–orbit coupling, zero-point energy or entropy. The periodic cell has 128 sites and one guest for every 0.78 nm² of the boundary, 8.9 Å from its images. Its size is fixed, and its second boundary, whose atoms are held, is 13.4 Å away. The learned potential PET-MAD proposed forms at the boundary from 24 starts. r²SCAN relaxed 7 of those forms, mostly the likeliest to be lowest. The perfect crystal, in a cell of 256 sites, was searched likewise. The starts had the guest both on sites and in holes, and an atom that it replaces goes to the perfect crystal. A guest beside a vacancy wasn't tried, and a large one may lie lower there. Relaxations ran to 0.015 eV/Å, looser than the program's default, on 4 k-points with a Gaussian smearing of 0.25 eV. Each energy is a single point on 26 k-points, at a smearing of 0.15 eV, with a search for lower electronic states, extrapolated to no smearing. In those the program solves a few k-points and interpolates to the rest, which isn't its default, and the search's trials take a coarser mesh. The other cells' meshes are about as dense. The other methods are such single points on r²SCAN's lowest structures, scaled to their own volume of Al: PBEsol (360 eV, lengths × 1.0048) and RPBE (360 eV, lengths × 1.0177). Neighbours are an element's atoms up to 1.25 times as far as its nearest. A segregation energy is a form's energy less that of the guest's lowest form in the perfect crystal, so a negative one means that the boundary binds it. Whether the guest would dissolve or precipitate isn't tested.", "known_errors": "In our tests on 14 cases in metals, twice the area moved the lowest segregation energy by 0.04 eV on average (6% of the mean size, and at most 0.20 eV), and the change in the work of separation by 0.05 eV on average (5% of the mean size, and at most 0.39 eV). Harder searches on other potentials found a form over 0.05 eV lower, in the bulk or at the boundary, in none of 40 random cases, and on the faces in 1 of 40.", "lab_check": "This sort missed its lab check, of segregation energies in metals. Differences between guests' enthalpies in one metal were off by 0.43 eV, or 139% of their measured size. The median of three of our higher-energy boundaries stood for a polycrystal. Ours is the lowest site's energy at 0 K, while a measurement is made hot, and averages over many sites.", "clean_boundary": {"method": "r²SCAN", "crystal": "fcc", "sigma": 3, "disorientation_deg": 60.0, "energy_J_m2": 0.508, "excess_volume_A": 0.34, "work_of_separation_J_m2": 1.65, "roomiest_hole_radius_A": 2.2, "roomiest_hole_radius_in_the_bulk_A": 2.0, "repeat_in_coincidence_cells": 1, "found_by": "A search of 2,424 trials on interatomic potentials, ranked by the learned PET-MAD, varied the grains' slide, the boundary's number of atoms and its repeat, at the crystal's composition. r²SCAN relaxed the lowest candidates, and this is the lowest of those that ended soundly, or the simplest that ties with it."}, "in_the_perfect_crystal": [{"form": "in place of Al", "r²SCAN": {"site_without_the_guest": {"neighbours": "12 Al at a mean 2.82 Å", "Voronoi_volume_A3": 15.9}, "guest_to_neighbours_A": {"Al": [2.78, 2.78, 2.78, 2.78, 2.78, 2.78, 2.78, 2.78, 2.78, 2.78, 2.78, 2.78]}, "guest_Voronoi_volume_A3": 15.2, "largest_move_of_the_host_A": 0.04, "guest_Bader_charge_e": -0.78}}, {"form": "interstitial", "r²SCAN": {"nearest_site_of_the_clean_cell_A": 1.99, "guest_to_neighbours_A": {"Al": [2.3, 2.3, 2.3, 2.3, 2.3, 2.3]}, "guest_Voronoi_volume_A3": 12.1, "largest_move_of_the_host_A": 0.31, "guest_Bader_charge_e": -3.14, "above_the_lowest_eV": 1.73}}], "at_the_boundary": [{"form": "in place of Al, 1.7 Å from the plane (the tightest site)", "such_places_per_nm2": 5.12, "r²SCAN": {"site_without_the_guest": {"neighbours": "11 Al at a mean 2.77 Å", "Voronoi_volume_A3": 15.6}, "guest_to_neighbours_A": {"Al": [2.61, 2.62, 2.68, 2.69, 2.69, 2.7, 2.7, 2.74, 2.74, 2.83, 2.83]}, "guest_Voronoi_volume_A3": 14.6, "largest_move_of_the_host_A": 0.14, "guest_Bader_charge_e": -1.21, "segregation_energy_eV": -0.24}}, {"form": "interstitial, 0.6 Å from the plane", "such_places_per_nm2": 5.12, "r²SCAN": {"nearest_site_of_the_clean_cell_A": 1.94, "guest_to_neighbours_A": {"Al": [2.34, 2.4, 2.4, 2.5, 2.5, 2.57, 2.61, 2.61]}, "guest_Voronoi_volume_A3": 13.1, "largest_move_of_the_host_A": 0.41, "guest_Bader_charge_e": -2.89, "segregation_energy_eV": -0.19}}, {"form": "interstitial, 0.4 Å from the plane", "such_places_per_nm2": 5.12, "r²SCAN": {"nearest_site_of_the_clean_cell_A": 2.01, "guest_to_neighbours_A": {"Al": [2.38, 2.39, 2.4, 2.44, 2.44, 2.54, 2.54, 2.66]}, "guest_Voronoi_volume_A3": 12.7, "largest_move_of_the_host_A": 0.5, "guest_Bader_charge_e": -3.07, "segregation_energy_eV": -0.1}}, {"form": "in place of Al, 0.5 Å from the plane", "such_places_per_nm2": 5.12, "r²SCAN": {"site_without_the_guest": {"neighbours": "11 Al at a mean 2.84 Å", "Voronoi_volume_A3": 17.1}, "guest_to_neighbours_A": {"Al": [2.65, 2.65, 2.66, 2.67, 2.67, 2.71, 2.72, 2.8, 2.81, 3.11, 3.26]}, "guest_Voronoi_volume_A3": 15.9, "largest_move_of_the_host_A": 0.2, "guest_Bader_charge_e": -0.99, "segregation_energy_eV": -0.06}}, {"form": "in place of Al, 1.1 Å from the plane", "such_places_per_nm2": 5.12, "r²SCAN": {"site_without_the_guest": {"neighbours": "11 Al at a mean 2.84 Å", "Voronoi_volume_A3": 17.3}, "guest_off_that_site_A": 0.4, "guest_to_neighbours_A": {"Al": [2.64, 2.65, 2.69, 2.69, 2.7, 2.71, 2.71, 2.71, 2.73, 2.84, 2.84]}, "guest_Voronoi_volume_A3": 14.7, "largest_move_of_the_host_A": 0.55, "guest_Bader_charge_e": -1.15, "segregation_energy_eV": -0.04}}, {"form": "in place of Al, 2.9 Å from the plane", "such_places_per_nm2": 5.12, "r²SCAN": {"site_without_the_guest": {"neighbours": "12 Al at a mean 2.82 Å", "Voronoi_volume_A3": 15.9}, "guest_to_neighbours_A": {"Al": [2.7, 2.73, 2.73, 2.76, 2.76, 2.76, 2.77, 2.78, 2.78, 2.8, 2.81, 3.03]}, "guest_Voronoi_volume_A3": 15.2, "largest_move_of_the_host_A": 0.14, "guest_Bader_charge_e": -0.82, "segregation_energy_eV": 0.03}}, {"form": "in place of Al, 2.2 Å from the plane (the roomiest site)", "such_places_per_nm2": 5.12, "r²SCAN": {"site_without_the_guest": {"neighbours": "11 Al at a mean 2.88 Å", "Voronoi_volume_A3": 17.8}, "guest_off_that_site_A": 0.4, "guest_to_neighbours_A": {"Al": [2.61, 2.61, 2.7, 2.71, 2.73, 2.75, 2.76, 2.81, 2.82, 2.88]}, "guest_Voronoi_volume_A3": 16.3, "largest_move_of_the_host_A": 0.29, "guest_Bader_charge_e": -0.99, "segregation_energy_eV": 0.05}}], "lowest_form": {"segregation_energy_eV": {"r²SCAN": -0.24, "PBEsol": -0.26, "RPBE": -0.2}, "agreement": "The methods agree on the sign. In r²SCAN, PBEsol and RPBE the boundary binds the guest. They span 0.06 eV, or 23% of the largest."}, "cohesion": {"method": "The cell is parted at the weakest cut that was found for the clean boundary (others may be as weak) by 13 Å of vacuum, with a dipole correction, and relaxed. The change in the work of separation is the guest's energy on the faces less that in its lowest form at the boundary (Rice and Wang's measure), so a positive one strengthens it and a negative one embrittles it. This is ideal brittle parting, with no plasticity, and it matters only as far as the guest gathers there. r²SCAN relaxed 5 of the potential's forms on the faces.", "lab_check": "This sort passed its lab check, of the sign of a guest's effect on cohesion in metals. Most of those measurements are loose, and the size of the change is unchecked.", "with_the_guest_in_its_lowest_form_on_or_just_under_either_face": {"form": "in place of Al, 1.0 Å beneath the outermost plane of a face, though open to the vacuum", "r²SCAN": {"site_without_the_guest": {"neighbours": "9 Al at a mean 2.81 Å"}, "guest_to_neighbours_A": {"Al": [2.59, 2.59, 2.62, 2.71, 2.72, 2.72, 2.72, 2.81, 2.81]}, "largest_move_of_the_host_A": 0.22, "guest_Bader_charge_e": -1.07, "change_in_work_function_eV": 0.03, "segregation_energy_eV": -0.04}, "change_in_work_of_separation_eV_per_guest": {"r²SCAN": 0.19, "PBEsol": 0.22, "RPBE": 0.15}, "at_this_coverage": {"r²SCAN": {"J_m2": 0.04, "percent_of_the_clean_work": 2.4}}, "agreement": "The methods agree on the sign. In r²SCAN, PBEsol and RPBE it raises the work of separation of the boundary. They span 0.07 eV, or 32% of the largest."}, "with_the_guest_left_where_that_cut_finds_it": "the same form"}, "structure": {"about": "The lowest form at the boundary, relaxed in r²SCAN, in Å, from the guest outwards. The boundary is normal to z.", "cell": [[5.649, 6.919, 0.0], [-5.649, 6.919, 0.0], [0.0, 0.0, 26.775]], "atoms": "Cu 0.00 0.00 0.00; Al 1.38 0.66 -2.12; Al -1.38 0.66 -2.13; Al 0.00 -2.28 1.40; Al -1.38 -0.01 2.31; Al 1.39 -0.02 2.31; Al 1.38 2.27 0.49; Al -1.39 2.27 0.49; Al -1.39 -2.12 -1.04; Al 1.40 -2.12 -1.04; Al 2.83 -0.02 0.01; Al -2.83 -0.02 0.01; Al 0.01 2.30 3.07; Al -2.83 -2.36 1.44; Al 2.84 -2.35 1.44; Al 0.00 3.02 -2.81; Al -1.41 -1.61 -3.75; Al 1.42 -1.61 -3.75; Al 0.01 0.70 -4.56; Al -2.81 2.29 3.04; Al -1.39 -2.33 3.88; Al 2.82 2.28 3.04; Al 0.02 -0.01 4.74; Al 1.42 -2.33 3.88; Al 0.00 -3.88 -2.76; Al 0.00 4.55 1.44; Al -1.42 -4.57 0.44; Al 1.41 -4.57 0.45; Al 4.23 0.68 -2.18; Al -4.23 0.68 -2.18; Al -4.23 -0.02 2.35; Al 4.24 -0.02 2.35; Al -2.82 3.02 -2.78; Al 2.83 3.02 -2.78; Al -1.42 4.70 -1.03; Al 1.42 4.71 -1.03; Al -2.81 0.70 -4.57; Al 2.82 0.70 -4.57; Al -2.80 -0.01 4.75; Al 0.00 -4.62 3.02; Al 2.83 -0.01 4.75; Al -4.23 -1.61 -3.75; Al 4.25 -1.62 -3.75; Al -1.39 2.30 5.55; Al 1.44 2.30 5.54; Al -1.40 4.59 3.90; Al 1.43 4.59 3.90; Al -1.40 3.00 -5.33; Al 1.42 3.00 -5.32; Al 0.02 -1.61 -6.17; Al 0.02 -2.32 6.34; Al -1.40 -3.92 -5.32; Al 1.42 -3.92 -5.32; Al 0.00 6.91 0.01; Al -2.81 -1.61 -6.17; Al 2.84 -1.61 -6.17; Al -1.40 0.70 -7.00; Al 1.43 0.70 -7.00; Al -2.80 -2.32 6.34; Al -1.38 -0.01 7.19; Al 2.85 -2.32 6.34; Al 1.45 -0.01 7.19; Al -1.39 -4.62 5.54; Al 1.43 -4.62 5.54; Al -5.63 0.00 4.75; Al 0.01 -6.22 -4.58; Al 0.03 4.60 6.35; Al 0.01 5.31 -6.17; Al -4.22 0.70 -7.00; Al 4.25 0.70 -7.00; Al -4.20 -0.01 7.19; Al 0.04 2.30 8.03; Al 4.27 -0.01 7.19; Al 0.02 3.01 -7.80; Al 0.02 -3.91 -7.80; Al -2.79 2.30 8.03; Al -2.80 3.01 -7.81; Al 2.86 2.30 8.02; Al 2.85 3.01 -7.81; Al -1.39 -1.60 -8.61; Al 1.44 -1.60 -8.61; Al -1.37 -2.32 8.78; Al 1.45 -2.32 8.78; Al 0.04 -4.62 8.02; Al 0.03 0.72 -9.46; Al 0.04 -0.01 9.62; Al -4.21 -1.60 -8.61; Al 4.26 -1.60 -8.61; Al -2.79 0.72 -9.46; Al 2.85 0.72 -9.46; Al -1.38 4.60 8.78; Al -2.78 -0.01 9.62; Al 1.45 4.60 8.78; Al 2.87 -0.01 9.62; Al -1.38 3.02 -10.30; Al 1.45 3.02 -10.30; Al -1.37 2.27 10.56; Al 1.46 2.27 10.56; Al -1.38 -3.90 -10.30; Al 1.45 -3.90 -10.30; Al -5.60 -0.01 9.62; Al 0.04 -1.59 -11.02; Al 0.03 -6.20 -9.46; Al 0.04 -2.31 11.20; Al -2.78 -1.59 -11.02; Al 2.87 -1.59 -11.02; Al -1.37 -4.65 10.56; Al 1.46 -4.65 10.56; Al -2.78 -2.31 11.20; Al 2.87 -2.31 11.20; Al -1.37 0.74 -11.92; Al 1.45 0.74 -11.92; Al 0.04 4.61 11.20; Al 0.04 5.33 -11.02; Al 0.04 0.61 12.35; Al -4.20 0.74 -11.92; Al -2.78 0.61 12.35; Al 4.28 0.74 -11.92; Al 2.87 0.61 12.35; Al 0.04 3.00 -12.85; Al 0.04 -3.92 -12.85; Al -2.78 3.00 -12.85; Al 2.87 3.00 -12.85; Al -1.37 -1.58 13.38; Al 1.46 -1.58 13.38; Al 0.04 -6.31 12.35; Al -4.19 -1.58 13.38; Al 4.28 -1.58 13.38"}, "run_times": ["relaxations with the learned potential PET-MAD, which propose the guest's sites, 3 runs (128 to 256 atoms): 95 to 220 s each on 16 vCPUs (AMD EPYC, Intel Xeon).", "r²SCAN relaxation, 21 runs (128 to 257 atoms): 49 to 198 s each on 8 vCPUs (AMD EPYC, Intel Xeon).", "r²SCAN single point, with a search for lower electronic states, in the DFT code, 3 runs (256 to 257 atoms): 21 to 31 s each on one H200.", "PBEsol stresses of the perfect crystal, for its lattice, in the DFT code (1 atoms): 4 s on 16 vCPUs (AMD EPYC).", "PBEsol single point, with a search for lower electronic states, in the DFT code, 2 runs (256 atoms): 18 to 21 s each on one H200.", "RPBE stresses of the perfect crystal, for its lattice, in the DFT code (1 atoms): 4 s on 16 vCPUs (AMD EPYC).", "RPBE single point, with a search for lower electronic states, in the DFT code, 2 runs (256 atoms): 20 to 21 s each on one H200.", "r²SCAN single point, with a search for lower electronic states, in the DFT code, 8 runs (128 to 129 atoms): 178 to 479 s each on 16 vCPUs (AMD EPYC, Intel Xeon).", "PBEsol single point, with a search for lower electronic states, in the DFT code, 4 runs (128 atoms): 13 to 22 s each on one H100.", "RPBE single point, with a search for lower electronic states, in the DFT code, 4 runs (128 atoms): 12 to 17 s each on one H100.", "r²SCAN single point, with a search for lower electronic states, in the DFT code, 3 runs (128 atoms): 22 to 25 s each on one H100."]}